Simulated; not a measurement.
{"material": "P3₁21 GeO₂(10-10) on P-6c2 BaTiSi₃O₉(11-20)", "family": "junctions of semiconductors and insulators", "design": {"substrate": "BaTiSi3O9", "film": "GeO2 P3_121", "fit": 1}, "method": "One abrupt interface between two stoichiometric slabs in vacuum, at 0 K, with the film strained to the substrate. Indices are on the axes of each space group's standard setting. Each crystal was relaxed beforehand in r²SCAN+rVV10 in VASP. The learned potential PET-MAD ranked its faces and endings, and with D3 chose the arrangement, and but for magnetic metals and some other magnets set the film's thinning and inner displacements and each slab's far face, which DFT holds as they are. r²SCAN+rVV10 in our DFT code (PAW, 480 eV, dipole correction) relaxed up to 6 Å on each side of the interface, and the same atoms of each slab alone, for up to three pairs of endings. The values are those of the pair with the highest work of separation less the cost of its two cuts, which is the potential's less what the bare slabs gain in DFT. That pair's bare film is then compared, by its shape, with a table, made once beforehand, of the substrates that this library's calculations relaxed for the same cut of its face. Here the most like of them lies clearly above the lowest in a cell that tiles this one, of those with no more paired anions. So the film is also started from that lowest slab, strained to fit, and relaxed and run in the same way as the search's. It ends 0.60 J/m² lower, so the work of separation, the film's bare levels and the dipole are that film's. The field that carries the film's band edges to the interface in the joined cell is still fitted with the search's own film. Band edges are those of the unstrained bulk crystals in HSE06, plus any spin–orbit shift, lined up by the atoms' potentials in each slab's middle, and followed to the interface along any field there. The spin–orbit shifts of BaTiSi₃O₉ and GeO₂ are from r²SCAN in VASP.", "check_against_measurements": {"summary": "The valence offsets were compared with published measurements on 103 pairs, whatever face was measured, and the conduction offsets on 40, many of them derived from measured gaps. They were 0.91 and 0.93 eV off (root mean square). Half of the valence offsets were within 0.38 eV, but 19 missed by over 1 eV, and the worst by 3.9 eV. Sorted afterwards, those with a face that is said to be made neutral by a partly filled plane, or with a warning of a field, did no better than predicting no change, and those with a gap of over 6 eV were about 1.2 eV off. The work and the dipole are unchecked. About a fifth of the library was added after this comparison: most of its magnets, ordered alloys and semimetals, every crystal of over 24 atoms, and those with Pr, Nd or a noble gas.", "properties": {"valence offset": {"bar": "missed, with a mean error in a change of 0.92 eV, against a bar of 0.35 and 1.76 for predicting no change", "least_change_taken_as_resolved": "0.95 eV"}, "conduction offset": {"bar": "missed, with a mean error in a change of 0.70 eV, against a bar of 0.35 and 1.42 for predicting no change", "least_change_taken_as_resolved": "0.95 eV"}}}, "warnings": ["Only those faces of BaTiSi₃O₉ that have small cells were tried, so it may have one of lower energy.", "Nothing tests how far the two crystals would react in time, or whether this interface could be grown. Other faces, endings or oxygen contents can give very different values."], "caution": "Some of these results are doubtful; see the notes after them.", "substrate": {"formula": "BaTiSi3O9", "space_group": "P-6c2", "lattice_lengths_A": [6.63, 6.63, 9.784], "face": "(11-20)", "cells_in_the_ending": 1, "outer_planes_before_relaxing": "O, SiO₃ at 0.6 Å, Si at 1.1 Å, O₄ at 1.5 Å (the cut goes through a plane of SiO₅, and leaves it partly filled, with O)", "on_the_relaxed_bare_face": "each element's outermost atom lies at a depth of 0.0 Å for O, 0.5 Å for Si, 1.6 Å for Ba and 2.0 Å for Ti", "hse06_gap_eV": 5.07, "r2scan_rvv10_gap_without_spin_orbit_coupling_eV": 3.72, "spin_orbit_coupling_included": true, "bare_ionisation_energy_eV": 9.25, "bare_electron_affinity_eV": 4.18}, "film": {"formula": "GeO2", "space_group": "P3_121", "lattice_lengths_A": [4.927, 4.927, 5.651], "face": "(10-10)", "cells_in_the_ending": 1, "outer_planes_before_relaxing": "O, GeO at 0.5 Å, GeO at 1.2 Å, O at 1.6 Å", "on_the_relaxed_bare_face": "each element's outermost atom lies at a depth of 0.0 Å for O and 0.6 Å for Ge", "note": "The lattice lengths are the unstrained crystal's, and the bare levels the strained film's.", "hse06_gap_eV": 5.43, "r2scan_rvv10_gap_without_spin_orbit_coupling_eV": 4.14, "spin_orbit_coupling_included": true, "bare_ionisation_energy_eV": 9.71, "bare_electron_affinity_eV": 4.27}, "fit": "4 cells of GeO₂(10-10) on 1 of BaTiSi₃O₉(11-20), with [1-210] along [0001], in 112.4 Å² and 348 atoms; the film is strained by +1.6% and −0.7% in the plane and −0.1% along its normal", "values": {"valence_offset_eV": -0.52, "conduction_offset_eV": -0.16, "work_of_separation_J_per_m2": 1.21, "shortest_distance_across_A": 1.59, "interface_dipole_eV": -0.06, "alignment": "staggered (type II), with the lower conduction edge in GeO₂ and the higher valence edge in BaTiSi₃O₉"}, "standard_errors": {}, "definitions": {"valence_offset_eV": "The film's valence edge less the substrate's.", "conduction_offset_eV": "The film's conduction edge less the substrate's.", "work_of_separation_J_per_m2": "The energy to part the interface into two relaxed slabs, with the film still strained.", "shortest_distance_across_A": "The shortest distance between an atom of the substrate and one of the film.", "interface_dipole_eV": "How far joining raises the film's levels against the substrate's, from where a common vacuum level puts them."}, "search": ["the learned potential PET-MAD, with D3's dispersion, relaxed 32 placings of 2 pairs of endings, and has a work of separation of 1.71 J/m² for this one, against its own bare slabs", "BaTiSi₃O₉ ends, before relaxing and in one cell of its face, in O, SiO₃ at 0.6 Å, Si at 1.1 Å, O₄ at 1.5 Å (the cut goes through a plane of SiO₅, and leaves it partly filled, with O)", "GeO₂ ends, before relaxing and in one cell of its face, in O, GeO at 0.5 Å, GeO at 1.2 Å, O at 1.6 Å", "GeO₂ is chiral, and the search may have laid it in either hand"], "other_endings": ["with GeO₂ ending in O, Ge at 0.4 Å, O at 0.7 Å, O at 1.7 Å, the search's own cells rank 1.31 J/m² behind in the same DFT, and that pair was taken no further"], "bonding": "shortest distance across 1.59 Å (O–Si, the film's atom first); contacts within 1.17 times their covalent radii and 0.7 Å of both atoms' shortest: O–Si 1.8 per nm² at 1.59–1.76 Å, Ge–O 3.6 per nm² at 1.80–2.03 Å, O–Ti 0.9 per nm² at 1.90 Å, O–Ba 0.9 per nm² at 2.81 Å", "structure": {"cell_A": [[9.784, 0.0, 0.0], [0.0, 11.484, 0.0], [0.0, 0.0, 56.0]], "symbols": "O O O Si O Si O O O O Si O Ba Ba Ti Ti O Si O O O O O Si O O O Si Si O O O Si O O O O O Si O Ba Ba Ti Ti O Si O O O O O Si O O O Si Si O O O Si O O O O O Si O Ba Ba Ti Ti O Si O O O O O Si O O O Si Si O O O Si O O O O O Si O Ba Ba Ti Ti O Si O O O O O Si O O O Si Si O O O Si O O O O O Si O Ba Ba Ti Ti O Si O O O O O Si O O O Si Si O O O Si O O O O O Si O Ba Ba Ti Ti O Si O O O O Si O Si O O O O Ge O O O Ge Ge O O O Ge O O O Ge Ge O O O Ge O O O Ge Ge O O O Ge O O O Ge Ge O O O Ge O O O Ge Ge O O O Ge O O O Ge Ge O O O Ge O O O Ge Ge O O O Ge O O O Ge Ge O O O Ge O O O Ge Ge O O O Ge O O O Ge Ge O O O Ge O O O Ge Ge O O O Ge O O O Ge Ge O O O Ge O O O Ge Ge O O O Ge O O O Ge Ge O O O Ge O O O Ge Ge O O O Ge O O O Ge Ge O O O Ge O O O Ge Ge O O O Ge O O O Ge Ge O O O Ge O O O Ge Ge O O O Ge O O O Ge Ge O O", "substrate_atoms": 168, "positions_from_the_learned_potential_A": [[2.42, 4.18, 7.12], [1.1, 7.5, 8.4], [3.82, 7.52, 8.44], [2.44, 3.46, 8.47], [2.45, 9.84, 8.6], [2.45, 8.19, 8.85], [1.12, 0.6, 9.3], [3.76, 0.61, 9.29], [3.79, 3.26, 9.34], [1.11, 3.25, 9.35], [2.45, 11.14, 9.52], [7.34, 6.98, 9.7], [9.76, 5.99, 9.86], [4.93, 5.97, 9.89], [0.19, 1.86, 10.26], [4.69, 1.87, 10.25], [2.43, 8.07, 10.56], [7.32, 11.1, 10.66], [6.05, 3.13, 10.72], [8.64, 3.15, 10.73], [8.68, 0.39, 10.79], [5.97, 0.37, 10.82], [2.45, 10.68, 11.12], [7.34, 7.9, 10.98], [7.34, 9.55, 10.6], [1.11, 1.81, 11.81], [3.77, 1.83, 11.8], [7.34, 3.36, 11.67], [2.44, 9.14, 11.74], [8.7, 7.67, 11.83], [5.99, 7.66, 11.84], [2.43, 4.14, 11.96], [2.44, 2.58, 12.33], [7.33, 4.86, 12.35], [1.1, 6.29, 12.55], [3.8, 6.27, 12.54], [3.77, 9.07, 12.68], [1.12, 9.08, 12.68], [2.45, 5.51, 12.91], [7.34, 2.32, 12.95], [0.09, 11.33, 13.58], [4.79, 11.33, 13.57], [0.01, 7.64, 13.37], [4.89, 7.64, 13.36], [2.45, 2.31, 13.91], [7.34, 5.48, 13.89], [6.0, 9.08, 14.16], [8.68, 9.08, 14.16], [8.68, 6.3, 14.27], [6.0, 6.3, 14.27], [2.45, 4.95, 14.46], [7.34, 2.57, 14.6], [7.34, 4.18, 14.9], [1.1, 7.59, 15.01], [3.79, 7.59, 15.01], [7.34, 9.17, 15.04], [2.45, 3.43, 15.1], [8.68, 1.85, 15.12], [6.0, 1.85, 15.12], [2.45, 9.92, 15.23], [2.45, 8.31, 15.54], [7.34, 10.69, 15.68], [1.1, 0.56, 15.87], [3.79, 0.56, 15.87], [3.79, 3.33, 15.98], [1.1, 3.33, 15.98], [2.45, 11.23, 16.23], [7.34, 8.1, 16.28], [0.0, 5.74, 16.73], [4.89, 5.74, 16.73], [0.0, 1.91, 16.73], [4.89, 1.91, 16.73], [2.45, 8.1, 17.17], [7.34, 11.23, 17.22], [6.0, 3.33, 17.47], [8.68, 3.33, 17.47], [8.68, 0.56, 17.58], [6.0, 0.56, 17.58], [2.45, 10.69, 17.77], [7.34, 8.31, 17.92], [7.34, 9.92, 18.22], [1.1, 1.85, 18.33], [3.79, 1.85, 18.33], [7.34, 3.43, 18.35], [2.45, 9.17, 18.41], [8.68, 7.59, 18.44], [6.0, 7.59, 18.44], [2.45, 4.18, 18.55], [2.45, 2.57, 18.85], [7.34, 4.95, 18.99], [1.1, 6.3, 19.19], [3.79, 6.3, 19.19], [3.79, 9.08, 19.29], [1.1, 9.08, 19.29], [2.45, 5.49, 19.54], [7.34, 2.36, 19.6], [0.0, 0.0, 20.04], [4.89, 0.0, 20.04], [0.0, 7.66, 20.04], [4.89, 7.66, 20.04], [2.45, 2.36, 20.49], [7.34, 5.49, 20.54], [6.0, 9.08, 20.79], [8.68, 9.08, 20.79], [8.68, 6.3, 20.9], [6.0, 6.3, 20.9], [2.45, 4.95, 21.09], [7.34, 2.57, 21.23], [7.34, 4.18, 21.53], [1.1, 7.59, 21.64], [3.79, 7.59, 21.64], [7.34, 9.17, 21.67], [2.45, 3.43, 21.73], [8.68, 1.85, 21.75], [6.0, 1.85, 21.75], [2.45, 9.92, 21.87], [2.45, 8.31, 22.17], [7.34, 10.69, 22.31], [1.1, 0.56, 22.5], [3.79, 0.56, 22.5], [3.79, 3.33, 22.61], [1.1, 3.33, 22.61], [2.45, 11.23, 22.86], [7.39, 8.07, 22.88], [0.02, 5.7, 23.35], [4.84, 5.65, 23.22], [0.01, 1.92, 23.41], [4.87, 1.92, 23.4], [2.44, 8.03, 23.79], [7.34, 11.22, 23.87], [5.99, 3.41, 24.02], [8.66, 3.36, 24.02], [8.68, 0.54, 24.23], [5.98, 0.53, 24.21], [2.47, 10.62, 24.4], [7.36, 8.25, 24.5], [7.36, 9.85, 24.81], [1.07, 2.03, 24.98], [3.77, 2.04, 24.95], [7.33, 3.46, 24.9], [2.34, 9.1, 25.03], [8.58, 7.39, 25.09], [5.89, 7.61, 24.89], [2.43, 3.86, 26.44], [2.42, 2.29, 25.87], [7.4, 4.93, 25.62], [1.08, 6.14, 26.18], [3.71, 6.18, 26.31], [3.56, 8.9, 26.05], [0.91, 9.01, 25.74], [2.37, 5.42, 26.84], [7.26, 2.31, 26.05], [0.08, 0.02, 26.79], [4.65, 11.44, 26.55], [9.76, 7.66, 26.68], [4.95, 7.6, 26.46], [2.43, 1.16, 26.99], [7.34, 5.43, 27.18], [5.73, 9.1, 27.33], [8.41, 8.76, 27.28], [8.71, 5.99, 27.88], [6.14, 6.46, 27.36], [7.16, 2.49, 27.65], [7.18, 4.06, 28.06], [7.13, 9.16, 28.16], [8.45, 1.78, 28.26], [5.79, 1.8, 28.13], [7.48, 10.72, 28.54], [4.97, 4.92, 48.86], [0.75, 3.55, 47.97], [5.51, 2.07, 48.88], [2.41, 4.0, 47.64], [3.24, 0.98, 47.52], [4.9, 0.7, 47.97], [2.47, 5.44, 46.61], [5.73, 0.31, 46.45], [4.97, 3.12, 46.42], [3.15, 4.94, 45.11], [4.17, 3.52, 44.95], [3.23, 2.09, 44.61], [5.26, 3.99, 43.67], [5.86, 1.04, 43.31], [2.62, 1.56, 43.07], [5.07, 5.38, 42.62], [3.42, 0.15, 42.38], [2.82, 2.95, 42.02], [5.68, 4.87, 41.07], [1.78, 3.47, 40.71], [5.68, 2.08, 40.35], [2.82, 3.99, 39.4], [3.42, 1.04, 39.04], [5.07, 1.56, 38.8], [2.62, 5.38, 38.36], [5.86, 0.15, 38.12], [5.26, 2.95, 37.76], [3.23, 4.87, 36.81], [4.23, 3.47, 36.45], [3.23, 2.08, 36.09], [5.26, 3.99, 35.14], [5.86, 1.04, 34.78], [2.62, 1.56, 34.54], [5.12, 5.37, 34.06], [3.39, 0.14, 33.88], [2.88, 2.92, 33.45], [5.91, 4.97, 32.55], [1.91, 3.57, 32.15], [5.65, 2.59, 31.32], [2.88, 4.62, 31.16], [3.28, 1.76, 29.86], [5.01, 2.03, 29.77], [3.71, 5.0, 29.69], [5.5, 0.28, 30.1], [4.66, 3.76, 29.04], [4.97, 10.66, 48.86], [0.75, 9.29, 47.97], [5.51, 7.81, 48.88], [2.41, 9.75, 47.64], [3.24, 6.72, 47.52], [4.9, 6.44, 47.97], [2.47, 11.18, 46.61], [5.73, 6.05, 46.45], [4.97, 8.86, 46.42], [3.15, 10.68, 45.11], [4.17, 9.26, 44.95], [3.23, 7.83, 44.61], [5.26, 9.73, 43.67], [5.86, 6.79, 43.31], [2.62, 7.3, 43.07], [5.07, 11.12, 42.62], [3.42, 5.9, 42.38], [2.82, 8.69, 42.02], [5.68, 10.61, 41.07], [1.78, 9.21, 40.71], [5.68, 7.82, 40.35], [2.82, 9.73, 39.4], [3.42, 6.79, 39.04], [5.07, 7.3, 38.8], [2.62, 11.12, 38.36], [5.86, 5.9, 38.12], [5.26, 8.69, 37.76], [3.23, 10.61, 36.81], [4.23, 9.21, 36.45], [3.23, 7.82, 36.09], [5.26, 9.73, 35.14], [5.86, 6.79, 34.78], [2.62, 7.3, 34.54], [5.05, 11.13, 34.13], [3.46, 5.91, 33.86], [2.76, 8.71, 33.43], [5.58, 10.54, 32.61], [2.01, 9.44, 32.02], [5.88, 7.79, 31.86], [2.73, 10.74, 31.04], [4.48, 6.58, 29.82], [6.11, 6.99, 30.31], [2.04, 0.79, 30.52], [7.12, 5.62, 30.19], [6.93, 8.23, 29.43], [0.08, 4.92, 48.86], [5.64, 3.55, 47.97], [0.62, 2.07, 48.88], [7.3, 4.0, 47.64], [8.14, 0.98, 47.52], [0.01, 0.7, 47.97], [7.36, 5.44, 46.61], [0.84, 0.31, 46.45], [0.08, 3.12, 46.42], [8.04, 4.94, 45.11], [9.06, 3.52, 44.95], [8.13, 2.09, 44.61], [0.37, 3.99, 43.67], [0.97, 1.04, 43.31], [7.51, 1.56, 43.07], [0.17, 5.38, 42.62], [8.31, 0.15, 42.38], [7.71, 2.95, 42.02], [0.79, 4.87, 41.07], [6.68, 3.47, 40.71], [0.78, 2.08, 40.35], [7.71, 3.99, 39.4], [8.31, 1.04, 39.04], [0.17, 1.56, 38.8], [7.51, 5.38, 38.36], [0.97, 0.15, 38.12], [0.37, 2.95, 37.76], [8.13, 4.87, 36.81], [9.12, 3.47, 36.45], [8.12, 2.08, 36.09], [0.37, 3.99, 35.14], [0.97, 1.04, 34.78], [7.51, 1.56, 34.54], [0.17, 5.37, 34.11], [8.31, 0.14, 33.89], [7.62, 2.92, 33.46], [0.71, 4.73, 32.59], [6.88, 3.58, 32.01], [1.13, 2.1, 31.48], [8.31, 3.69, 30.95], [8.19, 1.17, 30.82], [9.32, 2.15, 29.85], [8.75, 5.03, 29.67], [0.69, 0.75, 29.42], [0.15, 3.73, 29.21], [0.08, 10.66, 48.86], [5.64, 9.29, 47.97], [0.62, 7.81, 48.88], [7.3, 9.75, 47.64], [8.14, 6.72, 47.52], [0.01, 6.44, 47.97], [7.36, 11.18, 46.61], [0.84, 6.05, 46.45], [0.08, 8.86, 46.42], [8.04, 10.68, 45.11], [9.06, 9.26, 44.95], [8.13, 7.83, 44.61], [0.37, 9.73, 43.67], [0.97, 6.79, 43.31], [7.51, 7.3, 43.07], [0.17, 11.12, 42.62], [8.31, 5.9, 42.38], [7.71, 8.69, 42.02], [0.79, 10.61, 41.07], [6.68, 9.21, 40.71], [0.78, 7.82, 40.35], [7.71, 9.73, 39.4], [8.31, 6.79, 39.04], [0.17, 7.3, 38.8], [7.51, 11.12, 38.36], [0.97, 5.9, 38.12], [0.37, 8.69, 37.76], [8.13, 10.61, 36.81], [9.12, 9.21, 36.45], [8.12, 7.82, 36.09], [0.37, 9.73, 35.14], [0.97, 6.79, 34.78], [7.51, 7.3, 34.54], [0.17, 11.1, 34.09], [8.33, 5.91, 33.85], [7.76, 8.74, 33.6], [0.64, 10.43, 32.53], [6.72, 9.27, 32.3], [1.97, 8.07, 30.91], [7.75, 10.03, 31.14], [0.03, 6.26, 30.39], [1.28, 7.14, 29.62], [7.19, 11.38, 30.18], [2.35, 5.66, 28.59], [1.03, 8.05, 28.21]], "relaxed_positions_A": [[2.42, 4.18, 7.12], [1.1, 7.5, 8.4], [3.82, 7.52, 8.44], [2.44, 3.46, 8.47], [2.45, 9.84, 8.6], [2.45, 8.19, 8.85], [1.12, 0.6, 9.3], [3.76, 0.61, 9.29], [3.79, 3.26, 9.34], [1.11, 3.25, 9.35], [2.45, 11.14, 9.52], [7.34, 6.98, 9.7], [9.76, 5.99, 9.86], [4.93, 5.97, 9.89], [0.19, 1.86, 10.26], [4.69, 1.87, 10.25], [2.43, 8.07, 10.56], [7.32, 11.1, 10.66], [6.05, 3.13, 10.72], [8.64, 3.15, 10.73], [8.68, 0.39, 10.79], [5.97, 0.37, 10.82], [2.45, 10.68, 11.12], [7.34, 7.9, 10.98], [7.34, 9.55, 10.6], [1.11, 1.81, 11.81], [3.77, 1.83, 11.8], [7.34, 3.36, 11.67], [2.44, 9.14, 11.74], [8.7, 7.67, 11.83], [5.99, 7.66, 11.84], [2.43, 4.14, 11.96], [2.44, 2.58, 12.33], [7.33, 4.86, 12.35], [1.1, 6.29, 12.55], [3.8, 6.27, 12.54], [3.77, 9.07, 12.68], [1.12, 9.08, 12.68], [2.45, 5.51, 12.91], [7.34, 2.32, 12.95], [0.09, 11.33, 13.58], [4.79, 11.33, 13.57], [0.01, 7.64, 13.37], [4.89, 7.64, 13.36], [2.45, 2.31, 13.91], [7.34, 5.48, 13.89], [6.0, 9.08, 14.16], [8.68, 9.08, 14.16], [8.68, 6.3, 14.27], [6.0, 6.3, 14.27], [2.45, 4.95, 14.46], [7.34, 2.57, 14.6], [7.34, 4.18, 14.9], [1.1, 7.59, 15.01], [3.79, 7.59, 15.01], [7.34, 9.17, 15.04], [2.45, 3.43, 15.1], [8.68, 1.85, 15.12], [6.0, 1.85, 15.12], [2.45, 9.92, 15.23], [2.45, 8.31, 15.54], [7.34, 10.69, 15.68], [1.1, 0.56, 15.87], [3.79, 0.56, 15.87], [3.79, 3.33, 15.98], [1.1, 3.33, 15.98], [2.45, 11.23, 16.23], [7.34, 8.1, 16.28], [0.0, 5.74, 16.73], [4.89, 5.74, 16.73], [0.0, 1.91, 16.73], [4.89, 1.91, 16.73], [2.45, 8.1, 17.17], [7.34, 11.23, 17.22], [6.0, 3.33, 17.47], [8.68, 3.33, 17.47], [8.68, 0.56, 17.58], [6.0, 0.56, 17.58], [2.45, 10.69, 17.77], [7.34, 8.31, 17.92], [7.34, 9.92, 18.22], [1.1, 1.85, 18.33], [3.79, 1.85, 18.33], [7.34, 3.43, 18.35], [2.45, 9.17, 18.41], [8.68, 7.59, 18.44], [6.0, 7.59, 18.44], [2.45, 4.18, 18.55], [2.45, 2.57, 18.85], [7.34, 4.95, 18.99], [1.1, 6.3, 19.19], [3.79, 6.3, 19.19], [3.79, 9.08, 19.29], [1.1, 9.08, 19.29], [2.45, 5.49, 19.54], [7.34, 2.36, 19.6], [0.0, 0.0, 20.04], [4.89, 0.0, 20.04], [0.0, 7.66, 20.04], [4.89, 7.66, 20.04], [2.45, 2.36, 20.49], [7.34, 5.49, 20.54], [6.0, 9.08, 20.79], [8.68, 9.08, 20.79], [8.68, 6.3, 20.9], [6.0, 6.3, 20.9], [2.45, 4.95, 21.09], [7.34, 2.57, 21.23], [7.34, 4.18, 21.53], [1.1, 7.59, 21.64], [3.79, 7.59, 21.64], [7.34, 9.17, 21.67], [2.45, 3.43, 21.73], [8.68, 1.85, 21.75], [6.0, 1.85, 21.75], [2.45, 9.92, 21.87], [2.45, 8.31, 22.17], [7.34, 10.69, 22.31], [1.1, 0.56, 22.5], [3.79, 0.56, 22.5], [3.79, 3.33, 22.61], [1.1, 3.33, 22.61], [2.45, 11.23, 22.86], [7.39, 8.07, 22.88], [0.01, 5.71, 23.33], [4.85, 5.67, 23.22], [0.02, 1.91, 23.41], [4.87, 1.92, 23.4], [2.44, 8.03, 23.8], [7.34, 11.22, 23.87], [5.99, 3.4, 24.03], [8.66, 3.37, 24.03], [8.68, 0.54, 24.23], [5.98, 0.53, 24.21], [2.47, 10.62, 24.4], [7.35, 8.25, 24.5], [7.36, 9.85, 24.82], [1.07, 2.02, 24.97], [3.77, 2.03, 24.95], [7.33, 3.46, 24.9], [2.34, 9.1, 25.03], [8.57, 7.39, 25.09], [5.88, 7.62, 24.9], [2.42, 3.85, 26.44], [2.42, 2.28, 25.87], [7.4, 4.94, 25.63], [1.07, 6.13, 26.18], [3.7, 6.17, 26.3], [3.56, 8.91, 26.05], [0.9, 9.01, 25.74], [2.37, 5.41, 26.84], [7.27, 2.31, 26.05], [0.06, 0.02, 26.77], [4.67, 11.43, 26.55], [9.76, 7.64, 26.68], [4.95, 7.6, 26.48], [2.43, 1.15, 26.99], [7.34, 5.43, 27.19], [5.74, 9.1, 27.32], [8.42, 8.76, 27.29], [8.71, 5.98, 27.88], [6.14, 6.46, 27.36], [7.16, 2.49, 27.65], [7.18, 4.05, 28.06], [7.13, 9.16, 28.16], [8.45, 1.78, 28.26], [5.79, 1.8, 28.13], [7.48, 10.72, 28.53], [4.96, 4.92, 48.84], [0.74, 3.55, 47.95], [5.5, 2.07, 48.86], [2.4, 4.01, 47.62], [3.24, 0.98, 47.5], [4.9, 0.7, 47.95], [2.46, 5.44, 46.59], [5.73, 0.31, 46.43], [4.96, 3.12, 46.4], [3.14, 4.94, 45.09], [4.17, 3.52, 44.93], [3.23, 2.09, 44.59], [5.26, 3.99, 43.65], [5.86, 1.04, 43.29], [2.61, 1.56, 43.05], [5.06, 5.38, 42.6], [3.41, 0.15, 42.36], [2.81, 2.95, 42.0], [5.67, 4.87, 41.05], [1.78, 3.47, 40.69], [5.67, 2.08, 40.33], [2.81, 3.99, 39.38], [3.41, 1.04, 39.02], [5.06, 1.56, 38.78], [2.62, 5.38, 38.34], [5.86, 0.15, 38.1], [5.26, 2.95, 37.74], [3.23, 4.87, 36.79], [4.22, 3.47, 36.43], [3.22, 2.08, 36.07], [5.26, 3.99, 35.12], [5.86, 1.04, 34.76], [2.61, 1.56, 34.52], [5.11, 5.37, 34.04], [3.38, 0.14, 33.86], [2.88, 2.93, 33.45], [5.89, 4.98, 32.53], [1.91, 3.58, 32.14], [5.64, 2.6, 31.32], [2.88, 4.63, 31.15], [3.28, 1.78, 29.88], [5.0, 2.03, 29.77], [3.71, 4.99, 29.69], [5.5, 0.28, 30.11], [4.66, 3.75, 29.04], [4.96, 10.67, 48.84], [0.74, 9.29, 47.95], [5.5, 7.81, 48.86], [2.4, 9.75, 47.62], [3.24, 6.73, 47.5], [4.9, 6.44, 47.95], [2.46, 11.19, 46.59], [5.73, 6.05, 46.43], [4.96, 8.86, 46.4], [3.14, 10.68, 45.09], [4.17, 9.26, 44.93], [3.23, 7.84, 44.59], [5.26, 9.73, 43.65], [5.86, 6.79, 43.29], [2.61, 7.3, 43.05], [5.06, 11.13, 42.6], [3.41, 5.9, 42.36], [2.81, 8.69, 42.0], [5.67, 10.61, 41.05], [1.78, 9.22, 40.69], [5.67, 7.82, 40.33], [2.81, 9.73, 39.38], [3.41, 6.79, 39.02], [5.06, 7.3, 38.78], [2.62, 11.13, 38.34], [5.86, 5.9, 38.1], [5.26, 8.69, 37.74], [3.23, 10.61, 36.79], [4.22, 9.22, 36.43], [3.22, 7.82, 36.07], [5.26, 9.73, 35.12], [5.86, 6.79, 34.76], [2.61, 7.3, 34.52], [5.04, 11.13, 34.11], [3.45, 5.9, 33.84], [2.77, 8.71, 33.43], [5.57, 10.53, 32.59], [2.02, 9.45, 32.01], [5.88, 7.79, 31.86], [2.74, 10.74, 31.02], [4.47, 6.57, 29.82], [6.1, 7.0, 30.31], [2.04, 0.79, 30.52], [7.12, 5.63, 30.19], [6.91, 8.26, 29.45], [0.07, 4.92, 48.84], [5.63, 3.55, 47.95], [0.61, 2.07, 48.86], [7.29, 4.01, 47.62], [8.13, 0.98, 47.5], [0.01, 0.7, 47.95], [7.35, 5.44, 46.59], [0.83, 0.31, 46.43], [0.07, 3.12, 46.4], [8.04, 4.94, 45.09], [9.06, 3.52, 44.93], [8.12, 2.09, 44.59], [0.37, 3.99, 43.65], [0.96, 1.04, 43.29], [7.51, 1.56, 43.05], [0.17, 5.38, 42.6], [8.3, 0.15, 42.36], [7.7, 2.95, 42.0], [0.78, 4.87, 41.05], [6.67, 3.47, 40.69], [0.78, 2.08, 40.33], [7.7, 3.99, 39.38], [8.3, 1.04, 39.02], [0.17, 1.56, 38.78], [7.51, 5.38, 38.34], [0.96, 0.15, 38.1], [0.36, 2.95, 37.74], [8.12, 4.87, 36.79], [9.12, 3.47, 36.43], [8.12, 2.08, 36.07], [0.37, 3.99, 35.12], [0.96, 1.04, 34.76], [7.51, 1.56, 34.52], [0.16, 5.37, 34.09], [8.3, 0.14, 33.87], [7.62, 2.93, 33.46], [0.7, 4.73, 32.58], [6.88, 3.59, 32.0], [1.13, 2.1, 31.49], [8.31, 3.7, 30.95], [8.18, 1.18, 30.81], [9.33, 2.15, 29.84], [8.75, 5.03, 29.67], [0.69, 0.75, 29.42], [0.15, 3.73, 29.21], [0.07, 10.67, 48.84], [5.63, 9.29, 47.95], [0.61, 7.81, 48.86], [7.29, 9.75, 47.62], [8.13, 6.73, 47.5], [0.01, 6.44, 47.95], [7.35, 11.19, 46.59], [0.83, 6.05, 46.43], [0.07, 8.86, 46.4], [8.04, 10.68, 45.09], [9.06, 9.26, 44.93], [8.12, 7.84, 44.59], [0.37, 9.73, 43.65], [0.96, 6.79, 43.29], [7.51, 7.3, 43.05], [0.17, 11.13, 42.6], [8.3, 5.9, 42.36], [7.7, 8.69, 42.0], [0.78, 10.61, 41.05], [6.67, 9.22, 40.69], [0.78, 7.82, 40.33], [7.7, 9.73, 39.38], [8.3, 6.79, 39.02], [0.17, 7.3, 38.78], [7.51, 11.13, 38.34], [0.96, 5.9, 38.1], [0.36, 8.69, 37.74], [8.12, 10.61, 36.79], [9.12, 9.22, 36.43], [8.12, 7.82, 36.07], [0.37, 9.73, 35.12], [0.96, 6.79, 34.76], [7.51, 7.3, 34.52], [0.16, 11.1, 34.07], [8.32, 5.91, 33.82], [7.77, 8.75, 33.58], [0.64, 10.44, 32.51], [6.73, 9.27, 32.29], [1.96, 8.07, 30.91], [7.76, 10.04, 31.15], [0.02, 6.27, 30.38], [1.29, 7.13, 29.61], [7.19, 11.38, 30.18], [2.35, 5.65, 28.58], [1.04, 8.04, 28.2]], "largest_force_eV_per_A": 0.029}, "notes_on_the_results": {"warnings": ["Alone, the slab of BaTiSi₃O₉ has states deep in its gap, as a face that isn't fully reconstructed does. Its bare levels, the dipole and the work may therefore be far from a real surface's, and so may the line-up where the crystals hardly bond.", "The joined cell has rearranged, moving an atom of O in BaTiSi₃O₉ by 1.3 Å and an atom of O in GeO₂ by 1.7 Å, and another search could end elsewhere.", "Alone, the slab of BaTiSi₃O₉ has rearranged, moving an atom of O by 2.1 Å. Its bare levels are that slab's, and the work is measured against it.", "Alone, the slab of GeO₂ has rearranged, moving an atom of O by 2.2 Å. Its bare levels are that slab's, and the work is measured against it.", "The joined cell is the search's own, and wasn't started again from the lower bare film, so it may not be the lowest. A lower one would have a higher work, and could have another line-up and dipole.", "The comparison with measurements had each search's own bare slabs and joined cell, so it doesn't test a work that is found this way."]}, "run_times": ["structure search with the learned potential PET-MAD and D3 (348 atoms): 1,380 s on 16 vCPUs (Intel Xeon).", "r²SCAN+rVV10 potentials and edges of a bulk crystal in our DFT code, 2 runs (9 to 28 atoms): 4 to 8 s each on 16 vCPUs (AMD EPYC).", "HSE06 band edges of a bulk crystal in our DFT code (28 atoms): 24 s on 60 vCPUs (Intel Xeon).", "HSE06 band edges of a bulk crystal in our DFT code (9 atoms): 9 s on 16 vCPUs (AMD EPYC).", "r²SCAN+rVV10 relaxation of a slab in our DFT code, 5 runs (168 to 348 atoms): 244 to 850 s each on 16 vCPUs (Intel Xeon).", "r²SCAN+rVV10 single point of a slab in our DFT code, 5 runs (168 to 348 atoms): 122 to 991 s each on 16 vCPUs (Intel Xeon).", "r²SCAN+rVV10 relaxation of the film that starts from the table's slab in our DFT code (180 atoms): 420 s on 16 vCPUs (Intel Xeon).", "r²SCAN+rVV10 single point of the film that starts from the table's slab in our DFT code (180 atoms): 84 s on 16 vCPUs (Intel Xeon).", "HSE06 band edges of BaTiSi₃O₉, at listed points and over the zone, in our DFT code (28 atoms): 31 s on 16 vCPUs (AMD EPYC).", "HSE06 band edges of GeO₂, at listed points and over the zone, in our DFT code (9 atoms): 12 s on 16 vCPUs (Intel Xeon)."]}